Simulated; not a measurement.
{"formula": "AlNb3(AsO4)6", "space_group": "R3", "property": "effective masses", "method": {"name": "r²SCAN without spin–orbit coupling or phonons, as the bare bands' conductivity masses, averaged over each edge's carriers at 300 K", "program": "The DFT code and BoltzTraP2 26.3.1"}, "notes": ["A carrier's mass is the harmonic mean over directions.", "The distance to the next band is the least at one k-point, among the states within 0.1 eV of the edge.", "Coordinates of k are in the reciprocal axes of the conventional cell.", "The remaining notes are on the crystal's structure and ground state.", "In a wide-gap oxide of Ti, V, Nb, Ta, Mo or W, the gap in r²SCAN is typically 0 to 15% below the measured edge of absorption, by our tests."], "caution": "Some of these results are doubtful; see the notes after them.", "values": {"electron_mass_mₑ": 7.2, "electron_masses_by_direction_mₑ": {"in the ab plane": 6.5, "along c": 9.1}, "electron_density_of_states_mass_mₑ": 8.0, "effective_density_of_conduction_states_at_300_K_per_cm3": 5.7e+20, "conduction_bottom_at": "zone-boundary point k = (0, 0.5, 1)", "distance_to_the_next_conduction_band_eV": 0.01, "hole_mass_mₑ": 14, "hole_masses_by_direction_mₑ": {"in the ab plane": 20, "along c": 8.5}, "hole_density_of_states_mass_mₑ": 14, "effective_density_of_valence_states_at_300_K_per_cm3": 1.4e+21, "valence_top_at": "Γ", "distance_to_the_next_valence_band_eV": 0.0}, "structure": {"cell": {"a": 8.75, "c": 23.016}, "sites": [["Al", "3a", 0, 0, 0.0011], ["Nb", "3a", 0, 0, 0.2171], ["Nb", "3a", 0, 0, 0.4968], ["Nb", "3a", 0, 0, 0.7113], ["As", "9b", 0.0091, 0.735, 0.1013], ["As", "9b", 0.0161, 0.2951, 0.6078], ["O", "9b", 0.0208, 0.1943, 0.5457], ["O", "9b", 0.0692, 0.8537, 0.7556], ["O", "9b", 0.0882, 0.8837, 0.0491], ["O", "9b", 0.1579, 0.4773, 0.9317], ["O", "9b", 0.1548, 0.6665, 0.1128], ["O", "9b", 0.1608, 0.6834, 0.8323], ["O", "9b", 0.196, 0.4608, 0.3264], ["O", "9b", 0.2035, 0.0834, 0.9541]], "relaxed_in": "r²SCAN", "starting_structure": "a guess, made by putting other elements into another crystal's structure, and relaxing or resizing it with learned potentials"}, "ground_state": {"method": "r²SCAN", "program": "dft", "energy_above_hull_meV_per_atom": 0, "magnetic_order": "none"}, "notes_on_the_results": {"notes": ["Two bands meet at the valence top, to within 5 meV."], "on_the_method": {"known_error": "We have no test on bands as narrow as its electrons' and holes', whose masses depend strongly on the functional, and whose real carriers often hop as small polarons."}}, "run_times": {"this_property": ["r²SCAN single point with band energies, 4 runs (34 atoms, 25 k-points): from 18 s (bands at 23 k-points) to 2.9 min (bands at 320 k-points) on 16 vCPUs (AMD EPYC), summing to 7.3 min.", "r²SCAN single point with band energies, 2 runs (34 atoms, 25 k-points): 21 s (bands at 1 k-point) and 29 s (bands at 3 k-points) on 4 vCPUs (AMD EPYC).", "BoltzTraP2, band interpolation and Boltzmann transport (34 atoms, 14 bands, 169 irreducible k-points): 5 s on 4 vCPUs (AMD EPYC).", "Together these used 2.0 vCPU-hours."]}}